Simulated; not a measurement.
{"material": "amorphous Sb₁₂Si₉Se₇₉", "family": "chalcogenide glasses", "design": {"Ge": 0, "As": 0, "Sb": 12, "Si": 9, "Ga": 0, "chalcogens": {"Se": 100}}, "nominal_atomic_percent": {"Sb": 12, "Si": 9, "Se": 79.0}, "method": "One small cell of this glass. Two learned potentials were used, both NEPs fitted to r²SCAN-D3. The second is the first, fitted further with 1,739 structures of Sb with S, Se or Te. The second quenched this cell from the melt, at the density of its own larger glasses. The first's quench, which is also among the runs, only gave the glass's own record its density. r²SCAN-D3 in the DFT code relaxed the atoms without spin, with the volume held, and HSE06 was run on the result. A gap lies between a cell's highest filled and lowest empty levels at Γ. The gap without tail states leaves about four orbitals per hundred atoms out of each band. The formation energy is from the elements' crystals, with no correction. The quench is many orders of magnitude faster than any real melt's, and the glass has no hydrogen or pores, so a deposited film may be denser or lighter. This composition may crystallise or unmix when it is really melted. The potentials' structures are approximate, which can leave the gaps a little too narrow, and the second's haven't been compared with measurements. No glass with Sb and without Ge was compared with measurements.", "check_against_measurements": "None of these values has been checked against measurements.", "atoms_in_the_cell": {"Sb": 10, "Se": 64, "Si": 7}, "shows_crystalline_order": false, "formation_energy_ev_per_atom": -0.12, "r2scan_gap_ev": null, "r2scan_gap_without_tail_states_ev": 1.666, "hse06_gap_ev": null, "hse06_gap_without_tail_states_ev": 2.238, "relaxation": {"converged": true, "largest_force_left_ev_per_angstrom": 0.048}, "structure_from_the_learned_potential": {"cubic_cell_side_angstrom": 13.676, "positions_angstrom": {"Sb": [[1.613, 3.81, 10.873], [4.205, 2.192, 6.13], [0.239, 8.855, 12.925], [5.414, 4.72, 9.123], [8.582, 6.484, 3.365], [12.758, 12.305, 11.501], [7.443, 6.768, 12.278], [7.725, 10.859, 11.201], [7.821, 1.678, 8.381], [12.112, 1.99, 2.046]], "Se": [[7.716, 9.871, 2.317], [0.679, 5.395, 12.762], [5.803, 6.037, 5.352], [6.612, 1.871, 11.799], [2.303, 3.991, 5.786], [6.578, 7.843, 2.329], [4.285, 2.354, 8.73], [0.877, 10.096, 7.447], [5.02, 3.835, 2.634], [4.079, 9.794, 11.792], [3.182, 12.799, 8.062], [1.5, 3.541, 3.637], [6.956, 10.958, 4.267], [2.534, 0.156, 6.08], [11.674, 1.978, 7.615], [13.634, 6.764, 2.155], [10.114, 12.433, 2.306], [9.837, 8.497, 11.882], [11.219, 11.111, 3.861], [12.251, 10.061, 6.946], [0.1, 13.271, 0.072], [8.517, 12.488, 13.087], [9.323, 8.122, 5.286], [1.743, 8.636, 5.81], [0.422, 4.58, 8.683], [4.784, 6.081, 12.312], [6.564, 7.828, 9.781], [10.006, 2.18, 12.732], [11.923, 5.051, 9.374], [12.293, 7.382, 9.543], [5.539, 8.18, 6.3], [2.677, 1.531, 0.902], [10.1, 0.868, 3.291], [6.027, 12.529, 10.075], [5.409, 0.279, 2.991], [4.428, 10.941, 7.271], [11.102, 4.16, 3.11], [12.249, 0.031, 6.461], [7.619, 4.67, 0.45], [3.861, 3.513, 0.599], [4.302, 13.505, 0.979], [6.931, 4.705, 6.945], [13.364, 2.137, 11.382], [9.425, 0.084, 9.754], [2.7, 7.647, 9.591], [12.082, 4.742, 13.146], [6.674, 2.184, 2.408], [8.141, 10.393, 7.707], [6.06, 9.938, 13.046], [9.615, 2.691, 6.743], [0.769, 10.443, 10.93], [12.51, 7.778, 3.99], [0.513, 0.34, 10.091], [11.599, 12.004, 8.028], [6.969, 13.652, 6.573], [1.731, 10.069, 1.004], [0.187, 1.623, 3.968], [13.436, 11.774, 3.535], [10.096, 7.311, 1.373], [11.888, 10.144, 0.316], [10.089, 8.098, 9.589], [0.139, 6.938, 5.733], [3.361, 5.982, 8.07], [8.536, 4.946, 10.678]], "Si": [[11.698, 5.688, 1.536], [8.165, 3.468, 12.343], [7.473, 9.304, 5.769], [6.417, 11.89, 7.931], [8.575, 0.657, 11.784], [13.56, 11.36, 1.276], [4.593, 7.786, 10.85]]}}, "structure_relaxed_by_dft": {"cubic_cell_side_angstrom": 13.676, "positions_angstrom": {"Sb": [[1.03, 3.573, 10.851], [3.901, 2.086, 6.062], [0.661, 8.875, 12.889], [5.43, 4.424, 9.256], [8.585, 6.47, 3.528], [12.689, 12.188, 11.375], [7.282, 6.64, 12.157], [7.544, 10.916, 11.168], [8.158, 1.866, 8.503], [12.022, 2.181, 2.352]], "Se": [[7.631, 10.023, 2.396], [0.541, 4.715, 13.135], [5.764, 5.987, 5.568], [6.852, 1.854, 11.925], [2.138, 3.926, 5.597], [6.834, 7.842, 2.113], [4.114, 2.289, 8.663], [0.934, 10.144, 7.156], [5.37, 2.896, 2.773], [3.925, 10.063, 11.544], [3.119, 12.734, 8.112], [1.866, 2.971, 3.458], [6.364, 10.787, 4.229], [2.072, 0.214, 6.388], [11.921, 1.441, 7.07], [0.489, 6.69, 2.152], [9.599, 13.126, 2.249], [9.199, 8.333, 12.791], [10.65, 11.203, 3.153], [12.292, 9.703, 6.834], [13.444, 13.347, 13.625], [8.835, 12.369, 12.957], [9.059, 8.21, 5.424], [1.908, 9.946, 5.063], [0.13, 5.142, 8.919], [4.675, 6.472, 12.503], [6.597, 7.842, 9.851], [10.121, 2.167, 13.02], [11.514, 5.341, 9.204], [11.975, 7.479, 10.273], [5.36, 8.095, 6.535], [2.789, 1.889, 0.263], [9.993, 1.246, 3.705], [6.083, 12.757, 10.033], [4.574, 13.06, 2.163], [4.63, 11.277, 6.998], [11.62, 4.387, 3.648], [11.206, 13.1, 6.201], [7.689, 4.915, 0.53], [4.555, 3.425, 0.622], [3.97, 13.545, 13.635], [7.023, 4.828, 7.164], [12.7, 1.996, 10.591], [9.712, 0.239, 9.797], [2.87, 7.743, 9.269], [11.898, 5.269, 13.439], [6.423, 0.814, 2.486], [8.056, 10.526, 7.668], [5.764, 10.34, 12.985], [10.04, 2.893, 7.023], [0.73, 10.342, 10.731], [0.355, 6.715, 4.542], [0.335, 0.165, 9.855], [11.429, 11.48, 8.004], [7.213, 0.317, 6.617], [1.862, 10.375, 0.977], [0.37, 1.179, 3.682], [12.924, 11.726, 3.294], [10.618, 7.594, 2.348], [12.093, 9.901, 0.077], [10.02, 8.668, 10.594], [2.406, 7.634, 5.021], [3.215, 5.503, 8.502], [8.672, 4.929, 10.812]], "Si": [[12.046, 5.88, 1.971], [8.328, 3.48, 12.573], [7.189, 9.37, 5.879], [6.527, 12.218, 7.859], [8.821, 0.658, 11.865], [13.503, 11.386, 1.096], [4.527, 7.992, 10.788]]}}, "notes_on_the_results": {"why_null": "Values of r2scan_gap_ev and hse06_gap_ev that aren't known to be sound are left out."}, "run_times": ["the first learned potential's quench at 0.5 K/ps in LAMMPS, 4 melts to a run, 4 runs (400 atoms): 4,463 to 4,490 s each on 4 vCPUs (AMD EPYC).", "the second learned potential's quench at 0.5 K/ps in LAMMPS, 16 melts to a run: 6,368 s on 16 vCPUs (AMD EPYC).", "the second learned potential's quench of small cells in LAMMPS, 6 cells to a run: 133 s on 8 vCPUs (AMD EPYC).", "r²SCAN-D3 relaxation of the atoms in the DFT code, 6 cells to a run: 327 s on 16 vCPUs (AMD EPYC).", "HSE06 single point, 6 cells to a run: 608 s on 16 vCPUs (Intel Xeon).", "r²SCAN-D3 single point, 6 cells to a run: 48 s on 16 vCPUs (AMD EPYC)."]}